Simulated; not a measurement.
{"formula": "La3As2", "space_group": "R-3m", "property": "plasma frequency and Fermi velocity", "method": {"name": "r²SCAN+rVV10", "program": "The DFT code and BoltzTraP2 26.3.1", "known_error": "In our tests on 28 metals, its plasma frequencies missed the measured ones by 13% in the median and were mostly too high, most of all in the magnets Fe and FeSn, at 1.7 and 2.6 times the measured."}, "notes": ["BoltzTraP2 interpolated the bands from 196 irreducible k-points. The sums over the Fermi surface are at 300 K, without spin–orbit coupling. The plasma frequency is Drude's, unscreened. All electrons are taken to have one mean free path λ, which isn't calculated. Correlations that make electrons heavier are left out.", "These are the figures of the magnetic order that is given, and can change much with that order.", "The remaining notes are on the crystal's structure and ground state.", "r²SCAN+rVV10 can give a metal moments that are too large, or that the real one lacks, and can choose the wrong order."], "values": {"plasma_frequency_eV": 1.73, "rms_fermi_velocity_1e5_m_per_s": 3.35, "resistivity_times_mean_free_path_1e-16_ohm_m2": 57.6, "lowest_plasma_frequency_eV": 0.95, "highest_plasma_frequency_eV": 2.01, "resistivity_times_mean_free_path_along_best_axis_1e-16_ohm_m2": 42.9, "resistivity_times_mean_free_path_along_worst_axis_1e-16_ohm_m2": 183}, "structure": {"cell": {"a": 4.309, "c": 30.78}, "sites": [["La", "3a", 0, 0, 0], ["La", "6c", 0, 0, 0.2198], ["As", "6c", 0, 0, 0.3924]], "relaxed_in": "r²SCAN+rVV10", "starting_structure": "a guess, made by putting other elements into a known structure and scaling its cell"}, "ground_state": {"method": "r²SCAN+rVV10", "program": "dft", "energy_above_hull_meV_per_atom": 59, "magnetic_order": "antiferromagnetic"}, "notes_on_the_results": {"notes": ["The plasma frequency is 2.01 eV in the ab plane and 0.95 along c, with a root mean square of 1.73. On their own k-mesh, these sums have 0.34 states per eV and atom at the Fermi level.", "The resistivity times λ is 42.9 × 10⁻¹⁶ Ω m² in the ab plane and 183 along c, with a harmonic mean of 57.6."]}, "run_times": {"this_property": ["r²SCAN+rVV10 single point with band energies, 5 runs (10 atoms, 361 k-points, spin-polarised): from 26 s (bands at 32 k-points) to 82 s (bands at 320 k-points) on 16 vCPUs (AMD EPYC), summing to 4.2 min.", "BoltzTraP2, band interpolation and Boltzmann transport, 3 runs (10 atoms, 8 bands): from 3 s (32 irreducible k-points) to 3 s (196 irreducible k-points) on 4 vCPUs (AMD EPYC), summing to 9 s.", "Together these used 67 vCPU-minutes."]}}